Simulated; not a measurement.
{"formula": "Y10Al3Bi3", "space_group": "P-62m", "property": "Bader charges", "method": {"name": "r²SCAN, with Bader's analysis of the density", "program": "our DFT code", "known_error": "In our tests on over 100 crystals, our DFT code's and VASP's mean charges of an element differed by 0.01 e in the median, and by about 0.3 e at most, in perchlorates, where our DFT code's match a calculation with all the electrons."}, "notes": ["Sites are numbered by element in the order of the structure's list, and are given only where an element's atoms differ by 0.05 e or more.", "A Bader charge is not an oxidation state: in a salt it's usually smaller, and in an alloy it also counts how the atoms share the space.", "Our own script averages the atoms' charges, and gives any maximum of the density on a bond between two like atoms of a non-metal or metalloid to those atoms.", "Electrons between the atoms, as in an electride, count as an atom's unless the density has a maximum there.", "The values leave out spin–orbit coupling."], "caution": "The crystal's structure or ground state is in some doubt; see the notes after the results.", "values": {"mean_charges_e": {"Y": 1.3, "Al": -2.26, "Bi": -1.98}, "charges_of_unlike_sites_e": {"Y1": 1.33, "Y2": 1.18, "Y3": 1.36}, "mean_basin_volumes_Å3": {"Y": 20.7, "Al": 39.4, "Bi": 42.2}, "electrons_outside_the_atoms_per_formula_unit": 0.23}, "structure": {"cell": {"a": 8.93, "c": 6.585}, "sites": [["Y", "3f", 0.2389, 0, 0], ["Y", "3g", 0.7618, 0, 0.5], ["Y", "4h", "1/3", "2/3", 0.2378], ["Al", "3f", 0.6057, 0, 0], ["Bi", "3g", 0.3973, 0, 0.5]], "relaxed_in": "r²SCAN", "starting_structure": "a guess, made by putting other elements into another crystal's structure, and relaxing or resizing it with learned potentials"}, "ground_state": {"method": "r²SCAN", "program": "our DFT code", "energy_above_hull_meV_per_atom": 3, "magnetic_order": "ferromagnetic", "kind_of_order_is_decided_in_this_method": false}, "notes_on_the_results": {"notes": ["The density has maxima away from the nuclei, whose 0.23 electrons per formula unit belong to no atom.", "The remaining notes are on the crystal's structure and ground state.", "The magnetic order is undecided, since the lowest states are too close to rank with confidence. DFT often gives a metal weak moments that the real one lacks, so this one's may not be real."]}, "run_times": {"this_property": ["Our DFT code, r²SCAN single point with Bader charges (16 atoms, 288 k-points, spin-polarised): 89 s on 16 vCPUs (AMD EPYC)."]}}